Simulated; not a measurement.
{"series": "The (110) films of CuAl2 (θ phase) with both faces ending in Al that, as cut, lies 1.35 Å above the next layer, of Al, with H on the upper face", "what_changes": "the thickness", "about": "These values are gathered from the members' own records, and the series may have further members that aren't given here. A pair of members is compared in the methods that have both. The methods disagree on it if two put it in opposite orders, each by more than any stated margin, and it's otherwise too close to tell if one is within that margin. Signs are counted likewise. A percentage is null where the mean size is within the margin. Agreement between methods doesn't show that they're right.", "quantities": [{"quantity": "the ballistic conductance per area along [001], in 1/(fΩ m²)", "methods_and_checks": ["Plane-wave DFT in VASP, for perfect, free-standing cuts through the crystal, relaxed in r²SCAN, and scaled to each other method's lattice. The cover has one atom in each repeat of the bare film, or 4.9 per nm². It's perfectly ordered, so it changes the bands but scatters nothing. Its atoms lie 4.8 Å apart, in rows that are 4.2 Å apart and run at 0° to [001] and 61° to [1-1-1]. Sizes are nominal. The ballistic conductance counts the open channels at 300 K, and isn't a resistivity. It hasn't been checked against measurements."], "members": [{"member": "0.57 nm, of Al6Cu2H", "r²SCAN": 0.704, "PBEsol": 0.744, "RPBE": 0.75}, {"member": "0.99 nm, of Al10Cu4H", "r²SCAN": 0.687, "PBEsol": 0.692, "RPBE": 0.661}, {"member": "1.84 nm, of Al18Cu8H", "r²SCAN": 0.669, "PBEsol": 0.738, "RPBE": 0.722}, {"member": "3.11 nm, of Al30Cu14H", "r²SCAN": 0.714, "PBEsol": 0.741, "RPBE": 0.724}], "agreement": {"margin": 0.03, "all methods": {"on_each_member's_sign": {"agree": 4, "disagree": 0}, "on_each_pair's_order": {"agree": 0, "disagree": 0, "too_close_to_tell": 6}}, "PBEsol against r²SCAN": {"on_each_member's_sign": {"agree": 4, "disagree": 0}, "on_each_pair's_order": {"agree": 0, "disagree": 0, "too_close_to_tell": 6}, "mean_difference": 0.0352, "mean_absolute_difference_as_percent_of_the_mean_size": 5.1, "mean_absolute_difference_in_changes_between_members_as_percent_of_their_mean_size": null}, "RPBE against r²SCAN": {"on_each_member's_sign": {"agree": 4, "disagree": 0}, "on_each_pair's_order": {"agree": 0, "disagree": 0, "too_close_to_tell": 6}, "mean_difference": 0.0207, "mean_absolute_difference_as_percent_of_the_mean_size": 4.9, "mean_absolute_difference_in_changes_between_members_as_percent_of_their_mean_size": null}}}, {"quantity": "the ballistic conductance per area along [1-1-1], in 1/(fΩ m²)", "methods_and_checks": ["Plane-wave DFT in VASP, for perfect, free-standing cuts through the crystal, relaxed in r²SCAN, and scaled to each other method's lattice. The cover has one atom in each repeat of the bare film, or 4.9 per nm². It's perfectly ordered, so it changes the bands but scatters nothing. Its atoms lie 4.8 Å apart, in rows that are 4.2 Å apart and run at 0° to [001] and 61° to [1-1-1]. Sizes are nominal. The ballistic conductance counts the open channels at 300 K, and isn't a resistivity. It hasn't been checked against measurements."], "members": [{"member": "0.57 nm, of Al6Cu2H", "r²SCAN": 0.861, "PBEsol": 0.885, "RPBE": 0.888}, {"member": "0.99 nm, of Al10Cu4H", "r²SCAN": 0.674, "PBEsol": 0.682, "RPBE": 0.664}, {"member": "1.84 nm, of Al18Cu8H", "r²SCAN": 0.619, "PBEsol": 0.684, "RPBE": 0.683}, {"member": "3.11 nm, of Al30Cu14H", "r²SCAN": 0.664, "PBEsol": 0.689, "RPBE": 0.685}], "agreement": {"margin": 0.03, "all methods": {"on_each_member's_sign": {"agree": 4, "disagree": 0}, "on_each_pair's_order": {"agree": 3, "disagree": 0, "too_close_to_tell": 3}}, "PBEsol against r²SCAN": {"on_each_member's_sign": {"agree": 4, "disagree": 0}, "on_each_pair's_order": {"agree": 3, "disagree": 0, "too_close_to_tell": 3}, "mean_difference": 0.0305, "mean_absolute_difference_as_percent_of_the_mean_size": 4.3, "mean_absolute_difference_in_changes_between_members_as_percent_of_their_mean_size": 23.4}, "RPBE against r²SCAN": {"on_each_member's_sign": {"agree": 4, "disagree": 0}, "on_each_pair's_order": {"agree": 3, "disagree": 0, "too_close_to_tell": 3}, "mean_difference": 0.0255, "mean_absolute_difference_as_percent_of_the_mean_size": 4.3, "mean_absolute_difference_in_changes_between_members_as_percent_of_their_mean_size": 31.0}}}, {"quantity": "the adsorption energy over half a molecule, in eV", "methods_and_checks": ["Plane-wave DFT in VASP, for perfect, free-standing cuts through the crystal, relaxed in r²SCAN, and scaled to each other method's lattice. The cover has one atom in each repeat of the bare film, or 4.9 per nm². It's perfectly ordered, so it changes the bands but scatters nothing. Its atoms lie 4.8 Å apart, in rows that are 4.2 Å apart and run at 0° to [001] and 61° to [1-1-1]. Sizes are nominal. The ballistic conductance counts the open channels at 300 K, and isn't a resistivity. It hasn't been checked against measurements."], "members": [{"member": "0.57 nm, of Al6Cu2H", "r²SCAN": -0.35, "PBEsol": -0.34, "RPBE": -0.16}, {"member": "0.99 nm, of Al10Cu4H", "r²SCAN": -0.36, "PBEsol": -0.36, "RPBE": -0.2}, {"member": "1.84 nm, of Al18Cu8H", "r²SCAN": -0.36, "PBEsol": -0.36, "RPBE": -0.21}, {"member": "3.11 nm, of Al30Cu14H", "r²SCAN": -0.37, "PBEsol": -0.37, "RPBE": -0.21}], "agreement": {"margin": 0.03, "all methods": {"on_each_member's_sign": {"agree": 4, "disagree": 0}, "on_each_pair's_order": {"agree": 0, "disagree": 0, "too_close_to_tell": 6}}, "PBEsol against r²SCAN": {"on_each_member's_sign": {"agree": 4, "disagree": 0}, "on_each_pair's_order": {"agree": 0, "disagree": 0, "too_close_to_tell": 6}, "mean_difference": 0.0025, "mean_absolute_difference_as_percent_of_the_mean_size": 0.7, "mean_absolute_difference_in_changes_between_members_as_percent_of_their_mean_size": null}, "RPBE against r²SCAN": {"on_each_member's_sign": {"agree": 4, "disagree": 0}, "on_each_pair's_order": {"agree": 0, "disagree": 0, "too_close_to_tell": 6}, "mean_difference": 0.165, "mean_absolute_difference_as_percent_of_the_mean_size": 45.8, "mean_absolute_difference_in_changes_between_members_as_percent_of_their_mean_size": null}}}]}